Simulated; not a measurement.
{"series": "Paramagnetic defects on a site of Y in bixbyite Y₂O₃, at the charge 0", "what_changes": "what is there (a small v is a vacancy)", "about": "These values are gathered from the members' own records, and the series may have further members that aren't given here. A pair of members is compared in the methods that have both. The methods disagree on it if two put it in opposite orders, each by more than any stated margin, and it's otherwise too close to tell if one is within that margin. Signs are counted likewise. A percentage is null where the mean size is within the margin. Agreement between methods doesn't show that they're right.", "quantities": [{"quantity": "the principal hyperfine coupling of ¹⁷O, for the shell and along the axis where it's largest in HSE06, in MHz", "methods_and_checks": ["These are calculated by DFT in VASP, in HSE06, a dielectric-dependent PBE0, r²SCAN and PBEsol, all at HSE06's static structure, with no spin–orbit coupling. Even in the hybrids, a small isotropic part can be off by tens of per cent or more for that reason, as each record's tests on radicals show. Each cell has one k-point. For the same spin density a coupling goes as 1/S. Against measured couplings, HSE06's median error in size was 7% for nuclei other than transition-metal guests' own, which passed our check, and 39% for those, which missed it: d³ and d⁵ ions were too small, and the d⁷ and d⁸ ions of Co, Ni and Cu too large."], "members": [{"member": "Ca_Y, S = 1/2", "note": "on site 1 of Y's 2 kinds (6 O at a mean 2.28 Å in the crystal); perhaps not the lowest state", "HSE06": -268.0, "DD-PBE0": -274.0, "r²SCAN": -259.0, "PBEsol": -153.0}, {"member": "Co_Y, S = 2", "note": "on site 1 of Y's 2 kinds (6 O at a mean 2.28 Å in the crystal)", "HSE06": -20.4, "DD-PBE0": -20.6, "r²SCAN": -22.3, "PBEsol": -16.3}, {"member": "Cu_Y, S = 1", "note": "on site 1 of Y's 2 kinds (6 O at a mean 2.28 Å in the crystal); the PAW file's error in its metal's a is large", "HSE06": -49.7, "DD-PBE0": -49.8, "r²SCAN": -52.2, "PBEsol": -44.9}, {"member": "Fe_Y, S = 5/2", "note": "on site 1 of Y's 2 kinds (6 O at a mean 2.28 Å in the crystal)", "HSE06": -14.1, "DD-PBE0": -14.1, "r²SCAN": -15.9, "PBEsol": -13.2}, {"member": "Ge_Y, S = 1/2", "note": "on site 1 of Y's 2 kinds (6 O at a mean 2.28 Å in the crystal); never the lowest charge", "HSE06": -79.4, "DD-PBE0": -80.2, "r²SCAN": -79.1, "PBEsol": -74.3}, {"member": "Hf_Y, S = 1/2", "note": "on site 1 of Y's 2 kinds (6 O at a mean 2.28 Å in the crystal)", "HSE06": -22.5, "DD-PBE0": -23.1, "r²SCAN": -25.3, "PBEsol": -19.1}, {"member": "Mn_Y, S = 2", "note": "on site 1 of Y's 2 kinds (6 O at a mean 2.28 Å in the crystal)", "HSE06": -13.0, "DD-PBE0": -13.0, "r²SCAN": -15.2, "PBEsol": -13.9}, {"member": "Ni_Y, S = 1/2", "note": "on site 1 of Y's 2 kinds (6 O at a mean 2.28 Å in the crystal); the PAW file's error in its metal's a is large", "HSE06": -57.3, "DD-PBE0": -56.6, "r²SCAN": -68.7, "PBEsol": -69.4}, {"member": "Si_Y, S = 1/2", "note": "on site 2 of Y's 2 kinds (6 O at a mean 2.28 Å in the crystal); never the lowest charge", "HSE06": -40.1, "DD-PBE0": -40.7, "r²SCAN": -41.6, "PBEsol": -38.5}, {"member": "Sn_Y, S = 1/2", "note": "on site 1 of Y's 2 kinds (6 O at a mean 2.28 Å in the crystal); never the lowest charge", "HSE06": -96.6, "DD-PBE0": -98.1, "r²SCAN": -95.6, "PBEsol": -82.1}, {"member": "Ti_Y, S = 1/2", "note": "on site 1 of Y's 2 kinds (6 O at a mean 2.28 Å in the crystal); the PAW file's error in its metal's a is large", "HSE06": 3.72, "DD-PBE0": 3.68, "r²SCAN": 1.78, "PBEsol": 3.56}, {"member": "V_Y, S = 1", "note": "on site 1 of Y's 2 kinds (6 O at a mean 2.28 Å in the crystal). In PBEsol its spin has another shape than in HSE06, and is probably another state's.", "HSE06": 3.87, "DD-PBE0": 3.79, "r²SCAN": 0.89, "PBEsol": 5.44}, {"member": "Zn_Y, S = 1/2", "note": "on site 2 of Y's 2 kinds (6 O at a mean 2.28 Å in the crystal); perhaps not the lowest state", "HSE06": -287.0, "DD-PBE0": -291.0, "r²SCAN": -304.0, "PBEsol": -191.0}, {"member": "Zr_Y, S = 1/2", "note": "on site 1 of Y's 2 kinds (6 O at a mean 2.28 Å in the crystal); a small coupling of Zr is rough; the PAW file's error in its metal's a is large", "HSE06": -13.8, "DD-PBE0": -14.2, "r²SCAN": -18.0, "PBEsol": -12.8}, {"member": "v_Y, S = 1/2", "note": "on site 2 of Y's 2 kinds (6 O at a mean 2.28 Å in the crystal)", "HSE06": -215.0, "DD-PBE0": -217.0, "r²SCAN": -233.0, "PBEsol": -173.0}], "agreement": {"margin": 1.0, "all methods": {"on_each_member's_sign": {"agree": 14, "disagree": 0, "too_close_to_tell": 1}, "on_each_pair's_order": {"agree": 100, "disagree": 2, "too_close_to_tell": 3}}, "DD-PBE0 against HSE06": {"on_each_member's_sign": {"agree": 15, "disagree": 0}, "on_each_pair's_order": {"agree": 102, "disagree": 0, "too_close_to_tell": 3}, "mean_difference": -1.04, "mean_absolute_difference_as_percent_of_the_mean_size": 1.4, "mean_absolute_difference_in_changes_between_members_as_percent_of_their_mean_size": 1.7}, "r²SCAN against HSE06": {"on_each_member's_sign": {"agree": 14, "disagree": 0, "too_close_to_tell": 1}, "on_each_pair's_order": {"agree": 101, "disagree": 0, "too_close_to_tell": 4}, "mean_difference": -3.86, "mean_absolute_difference_as_percent_of_the_mean_size": 6.6, "mean_absolute_difference_in_changes_between_members_as_percent_of_their_mean_size": 7.0}, "PBEsol against HSE06": {"on_each_member's_sign": {"agree": 15, "disagree": 0}, "on_each_pair's_order": {"agree": 100, "disagree": 1, "too_close_to_tell": 4}, "mean_difference": 18.5, "mean_absolute_difference_as_percent_of_the_mean_size": 25.6, "mean_absolute_difference_in_changes_between_members_as_percent_of_their_mean_size": 33.1}}}, {"quantity": "the principal hyperfine coupling of ⁸⁹Y, for the shell and along the axis where it's largest in HSE06, in MHz", "methods_and_checks": ["These are calculated by DFT in VASP, in HSE06, a dielectric-dependent PBE0, r²SCAN and PBEsol, all at HSE06's static structure, with no spin–orbit coupling. Even in the hybrids, a small isotropic part can be off by tens of per cent or more for that reason, as each record's tests on radicals show. Each cell has one k-point. For the same spin density a coupling goes as 1/S. Against measured couplings, HSE06's median error in size was 7% for nuclei other than transition-metal guests' own, which passed our check, and 39% for those, which missed it: d³ and d⁵ ions were too small, and the d⁷ and d⁸ ions of Co, Ni and Cu too large."], "members": [{"member": "Ca_Y, S = 1/2", "note": "on site 1 of Y's 2 kinds (6 O at a mean 2.28 Å in the crystal); perhaps not the lowest state", "HSE06": 10.5, "DD-PBE0": 10.2, "r²SCAN": 9.55, "PBEsol": 7.46}, {"member": "Co_Y, S = 2", "note": "on site 1 of Y's 2 kinds (6 O at a mean 2.28 Å in the crystal)", "HSE06": -1.22, "DD-PBE0": -1.2, "r²SCAN": -1.51, "PBEsol": -1.59}, {"member": "Cu_Y, S = 1", "note": "on site 1 of Y's 2 kinds (6 O at a mean 2.28 Å in the crystal); the PAW file's error in its metal's a is large", "HSE06": -1.91, "DD-PBE0": -1.87, "r²SCAN": -2.36, "PBEsol": -2.66}, {"member": "Fe_Y, S = 5/2", "note": "on site 1 of Y's 2 kinds (6 O at a mean 2.28 Å in the crystal)", "HSE06": -0.83, "DD-PBE0": -0.8, "r²SCAN": -1.03, "PBEsol": -1.42}, {"member": "Ge_Y, S = 1/2", "note": "on site 1 of Y's 2 kinds (6 O at a mean 2.28 Å in the crystal); never the lowest charge", "HSE06": -6.65, "DD-PBE0": -6.58, "r²SCAN": -7.29, "PBEsol": -8.17}, {"member": "Hf_Y, S = 1/2", "note": "on site 1 of Y's 2 kinds (6 O at a mean 2.28 Å in the crystal)", "HSE06": -43.2, "DD-PBE0": -43.7, "r²SCAN": -40.8, "PBEsol": -42.5}, {"member": "Mn_Y, S = 2", "note": "on site 1 of Y's 2 kinds (6 O at a mean 2.28 Å in the crystal)", "HSE06": -1.63, "DD-PBE0": -1.61, "r²SCAN": -1.81, "PBEsol": -2.17}, {"member": "Ni_Y, S = 1/2", "note": "on site 1 of Y's 2 kinds (6 O at a mean 2.28 Å in the crystal); the PAW file's error in its metal's a is large", "HSE06": -1.46, "DD-PBE0": -1.41, "r²SCAN": -2.0, "PBEsol": -2.81}, {"member": "Si_Y, S = 1/2", "note": "on site 2 of Y's 2 kinds (6 O at a mean 2.28 Å in the crystal); never the lowest charge", "HSE06": -88.3, "DD-PBE0": -88.8, "r²SCAN": -90.4, "PBEsol": -87.7}, {"member": "Sn_Y, S = 1/2", "note": "on site 1 of Y's 2 kinds (6 O at a mean 2.28 Å in the crystal); never the lowest charge", "HSE06": -3.94, "DD-PBE0": -3.92, "r²SCAN": -4.15, "PBEsol": -4.77}, {"member": "Ti_Y, S = 1/2", "note": "on site 1 of Y's 2 kinds (6 O at a mean 2.28 Å in the crystal); the PAW file's error in its metal's a is large", "HSE06": -1.3, "DD-PBE0": -1.27, "r²SCAN": -1.64, "PBEsol": -2.55}, {"member": "V_Y, S = 1", "note": "on site 1 of Y's 2 kinds (6 O at a mean 2.28 Å in the crystal). In PBEsol its spin has another shape than in HSE06, and is probably another state's.", "HSE06": -2.34, "DD-PBE0": -2.3, "r²SCAN": -2.87, "PBEsol": -2.86}, {"member": "Zn_Y, S = 1/2", "note": "on site 2 of Y's 2 kinds (6 O at a mean 2.28 Å in the crystal); perhaps not the lowest state", "HSE06": 8.54, "DD-PBE0": 8.62, "r²SCAN": 8.61, "PBEsol": 6.6}, {"member": "Zr_Y, S = 1/2", "note": "on site 1 of Y's 2 kinds (6 O at a mean 2.28 Å in the crystal); a small coupling of Zr is rough; the PAW file's error in its metal's a is large", "HSE06": -4.35, "DD-PBE0": -4.31, "r²SCAN": -4.63, "PBEsol": -6.5}, {"member": "v_Y, S = 1/2", "note": "on site 2 of Y's 2 kinds (6 O at a mean 2.28 Å in the crystal)", "HSE06": 1.62, "DD-PBE0": 1.6, "r²SCAN": 2.12, "PBEsol": 1.83}], "agreement": {"margin": 1.0, "all methods": {"on_each_member's_sign": {"agree": 14, "disagree": 0, "too_close_to_tell": 1}, "on_each_pair's_order": {"agree": 85, "disagree": 0, "too_close_to_tell": 20}}, "DD-PBE0 against HSE06": {"on_each_member's_sign": {"agree": 14, "disagree": 0, "too_close_to_tell": 1}, "on_each_pair's_order": {"agree": 87, "disagree": 0, "too_close_to_tell": 18}, "mean_difference": -0.0587, "mean_absolute_difference_as_percent_of_the_mean_size": 1.0, "mean_absolute_difference_in_changes_between_members_as_percent_of_their_mean_size": 0.9}, "r²SCAN against HSE06": {"on_each_member's_sign": {"agree": 14, "disagree": 0, "too_close_to_tell": 1}, "on_each_pair's_order": {"agree": 86, "disagree": 0, "too_close_to_tell": 19}, "mean_difference": -0.249, "mean_absolute_difference_as_percent_of_the_mean_size": 5.4, "mean_absolute_difference_in_changes_between_members_as_percent_of_their_mean_size": 4.4}, "PBEsol against HSE06": {"on_each_member's_sign": {"agree": 14, "disagree": 0, "too_close_to_tell": 1}, "on_each_pair's_order": {"agree": 85, "disagree": 0, "too_close_to_tell": 20}, "mean_difference": -0.889, "mean_absolute_difference_as_percent_of_the_mean_size": 9.2, "mean_absolute_difference_in_changes_between_members_as_percent_of_their_mean_size": 5.8}}}]}